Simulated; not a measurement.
{"series": "Adsorption of F on fluorinated crystalline oxides", "what_changes": "the oxide", "about": "These values are gathered from the members' own records, and the series may have further members that aren't given here. A pair of members is compared in the methods that have both. The methods disagree on it if two put it in opposite orders, each by more than any stated margin, and it's otherwise too close to tell if one is within that margin. Signs are counted likewise. A percentage is null where the mean size is within the margin. Agreement between methods doesn't show that they're right.", "quantities": [{"quantity": "adsorption energy, in eV", "methods_and_checks": ["Plane-wave PAW DFT, with one adsorbate in a periodic slab's cell. A learned potential proposed the poses, r²SCAN+rVV10 relaxed the best, and the other functionals took its lowest structure, which they relaxed again on metals and left as it was elsewhere, so another form may be lower in them. Each value is for the lowest structure found in which the adsorbate stays whole, counted from the clean slab and the free adsorbate, and is negative for binding. A member that reacted in every start, or in effect in its lowest structure, is missing. Reactions weren't searched for and no barrier was calculated, so a member with no remark on a lower product may be only metastable too. Members can also differ in their cell, as each one's coverage shows, and unlike surfaces in their slab's thickness and in how fully they're ended."], "members": [{"member": "fluorinated MgO(111), with 13.1 bridging F per nm²", "note": "1.1 per nm²; F bonded to the surface's Mg at 1.77 Å, with 3 Mg–O bonds of the slab opened; on a denser k-mesh than usual; this state may have a partly filled band, so its energy may depend more than usual on the coverage; its class is unchecked against measurements; its own record has a doubt", "r²SCAN+rVV10": -0.63, "rev-vdW-DF2": -1.38, "RPBE-D3": -1.35}, {"member": "fluorinated α-Al₂O₃(0001), with 15.3 bridging F per nm²", "note": "0.7 per nm²; F bonded to the surface's Al at 1.62 Å, with 3 Al–O bonds of the slab opened; its class is unchecked against measurements; its own record has a doubt", "r²SCAN+rVV10": -0.91, "rev-vdW-DF2": -1.51, "RPBE-D3": -1.38, "HSE06-D3": -0.16}, {"member": "α-cristobalite SiO₂(101) with 4.9 F per nm²", "note": "0.6 per nm²; F bonded to the surface's Si at 1.57 Å, with 1 Si–O bond of the slab opened; its class is unchecked against measurements", "r²SCAN+rVV10": -1.02, "rev-vdW-DF2": -1.13, "RPBE-D3": -1.03, "HSE06-D3": -0.76, "ωB97M-V": -0.82}, {"member": "fluorinated anatase TiO₂(101), with 5.2 terminal F and 5.2 bridging F per nm²", "note": "0.9 per nm²; F bonded to the surface's Ti at 2.02 Å, reaching below the outermost atoms; its class is unchecked against measurements", "r²SCAN+rVV10": -0.81, "rev-vdW-DF2": -0.89, "RPBE-D3": -0.44, "HSE06-D3": -0.3, "ωB97M-V": -0.38}, {"member": "fluorinated wurtzite ZnO(10-10), with 11.9 F per nm²", "note": "0.7 per nm²; F bonded to the surface's Zn at 2.03 Å, with 1 Zn–O bond of the slab opened, reaching below the outermost atoms; counted from a metastable form of the clean slab; its class is unchecked against measurements; its own record has a doubt", "r²SCAN+rVV10": -2.5, "rev-vdW-DF2": -2.54, "RPBE-D3": -2.08, "HSE06-D3": -1.33}, {"member": "fluorinated β-Ga₂O₃(010), with 2.9 terminal F and 8.7 bridging F per nm²", "note": "0.7 per nm²; F bonded to the surface's Ga at 1.91 Å, with 1 Ga–F bond of the slab opened, reaching below the outermost atoms; counted from a metastable form of the clean slab; its class is unchecked against measurements", "r²SCAN+rVV10": -1.66, "rev-vdW-DF2": -1.69, "RPBE-D3": -1.38, "HSE06-D3": -1.27, "ωB97M-V": -1.25}, {"member": "fluorinated rutile GeO₂(110), with 5.6 terminal F and 5.6 bridging F per nm²", "note": "0.9 per nm²; no bond to the surface; its class is unchecked against measurements", "r²SCAN+rVV10": -0.2, "rev-vdW-DF2": -0.25, "RPBE-D3": -0.15, "HSE06-D3": -0.06, "ωB97M-V": -0.09}, {"member": "fluorinated monoclinic ZrO₂(-111), with 18.0 F per nm²", "note": "0.8 per nm²; F bonded to the surface's Zr at 1.94 Å, with 4 Zr–O and 1 Zr–F bonds of the slab opened; counted from a metastable form of the clean slab; its class is unchecked against measurements", "r²SCAN+rVV10": -1.83, "rev-vdW-DF2": -2.29, "RPBE-D3": -2.5, "HSE06-D3": -1.55, "ωB97M-V": -1.39}, {"member": "fluorinated bixbyite In₂O₃(111), with 3.4 bridging F per nm²", "note": "0.6 per nm²; F bonded to the surface's In at 2.36 Å; this state may have a partly filled band, so its energy may depend more than usual on the coverage; its class is unchecked against measurements; its own record has a doubt", "r²SCAN+rVV10": -2.29, "rev-vdW-DF2": -2.52, "RPBE-D3": -2.13, "HSE06-D3": -1.37}, {"member": "fluorinated rutile SnO₂(110), with 4.7 terminal F and 4.7 bridging F per nm²", "note": "0.8 per nm²; F bonded to the surface's Sn at 2.04 Å; its class is unchecked against measurements", "r²SCAN+rVV10": -0.56, "rev-vdW-DF2": -0.65, "RPBE-D3": -0.23, "HSE06-D3": -0.11, "ωB97M-V": -0.11}, {"member": "fluorinated hexagonal La₂O₃(0001), with 15.0 F per nm²", "note": "0.8 per nm²; F bonded to the surface's La at 2.41 Å, with 1 La–F bond of the slab opened; counted from a metastable form of the clean slab; its class is unchecked against measurements", "r²SCAN+rVV10": -3.1, "rev-vdW-DF2": -3.21, "RPBE-D3": -2.95, "HSE06-D3": -2.63, "ωB97M-V": -2.84}, {"member": "fluorinated monoclinic HfO₂(-111), with 18.3 F per nm²", "note": "0.8 per nm²; F bonded to the surface's Hf at 2.06 Å, with 4 Hf–O and 2 Hf–F bonds of the slab opened, reaching below the outermost atoms; counted from a metastable form of the clean slab; its class is unchecked against measurements", "r²SCAN+rVV10": -2.05, "rev-vdW-DF2": -2.39, "RPBE-D3": -2.37, "HSE06-D3": -1.74, "ωB97M-V": -1.54}], "agreement": {"margin": 0.05, "all methods": {"on_each_member's_sign": {"agree": 12, "disagree": 0}, "on_each_pair's_order": {"agree": 51, "disagree": 9, "too_close_to_tell": 6}}, "rev-vdW-DF2 against r²SCAN+rVV10": {"on_each_member's_sign": {"agree": 12, "disagree": 0}, "on_each_pair's_order": {"agree": 62, "disagree": 3, "too_close_to_tell": 1}, "mean_difference": -0.241, "mean_absolute_difference_as_percent_of_the_mean_size": 16.5, "mean_absolute_difference_in_changes_between_members_as_percent_of_their_mean_size": 24.9}, "RPBE-D3 against r²SCAN+rVV10": {"on_each_member's_sign": {"agree": 12, "disagree": 0}, "on_each_pair's_order": {"agree": 54, "disagree": 8, "too_close_to_tell": 4}, "mean_difference": -0.0358, "mean_absolute_difference_as_percent_of_the_mean_size": 22.5, "mean_absolute_difference_in_changes_between_members_as_percent_of_their_mean_size": 44.1}, "HSE06-D3 against r²SCAN+rVV10": {"on_each_member's_sign": {"agree": 11, "disagree": 0}, "on_each_pair's_order": {"agree": 47, "disagree": 5, "too_close_to_tell": 3}, "mean_difference": 0.514, "mean_absolute_difference_as_percent_of_the_mean_size": 33.4, "mean_absolute_difference_in_changes_between_members_as_percent_of_their_mean_size": 32.5}, "ωB97M-V against r²SCAN+rVV10": {"on_each_member's_sign": {"agree": 8, "disagree": 0}, "on_each_pair's_order": {"agree": 27, "disagree": 0, "too_close_to_tell": 1}, "mean_difference": 0.351, "mean_absolute_difference_as_percent_of_the_mean_size": 25.0, "mean_absolute_difference_in_changes_between_members_as_percent_of_their_mean_size": 14.7}}}]}